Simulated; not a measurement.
{"material": "P6₃mc MgTe(10-10) on P-3m1 SrMg₂As₂(0001)", "family": "junctions of semiconductors and insulators", "design": {"substrate": "SrMg2As2", "film": "MgTe", "fit": 1}, "method": "One abrupt interface between two stoichiometric slabs in vacuum, at 0 K, with the film strained to the substrate. Indices are on the axes of each space group's standard setting. Each crystal was relaxed beforehand in r²SCAN+rVV10 in VASP. The learned potential PET-MAD ranked its faces and endings, and with D3 chose the arrangement, and but for magnetic metals and some other magnets set the film's thinning and inner displacements and each slab's far face, which DFT holds as they are. r²SCAN+rVV10 in our DFT code (PAW, 480 eV, dipole correction) relaxed up to 6 Å on each side of the interface, and the same atoms of each slab alone, for up to three pairs of endings. The values are those of the pair with the highest work of separation less the cost of its two cuts, which is the potential's less what the bare slabs gain in DFT. Band edges are those of the unstrained bulk crystals in HSE06, plus any spin–orbit shift from r²SCAN in VASP, lined up by the atoms' potentials in each slab's middle, and followed to the interface along any field there.", "check_against_measurements": {"summary": "The valence offsets were compared with published measurements on 103 pairs, whatever face was measured, and the conduction offsets on 40, many of them derived from measured gaps. They were 0.91 and 0.93 eV off (root mean square). Half of the valence offsets were within 0.38 eV, but 19 missed by over 1 eV, and the worst by 3.9 eV. Sorted afterwards, those with a face that is said to be made neutral by a partly filled plane, or with a warning of a field, did no better than predicting no change, and those with a gap of over 6 eV were about 1.2 eV off. The work and the dipole are unchecked. About a fifth of the library was added after this comparison: most of its magnets, ordered alloys and semimetals, every crystal of over 24 atoms, and those with Pr, Nd or a noble gas.", "properties": {"valence offset": {"bar": "missed, with a mean error in a change of 0.92 eV, against a bar of 0.35 and 1.76 for predicting no change", "least_change_taken_as_resolved": "0.95 eV"}, "conduction offset": {"bar": "missed, with a mean error in a change of 0.70 eV, against a bar of 0.35 and 1.42 for predicting no change", "least_change_taken_as_resolved": "0.95 eV"}}}, "warnings": ["Nothing tests how far the two crystals would react in time, or whether this interface could be grown. Other faces, endings or oxygen contents can give very different values."], "substrate": {"formula": "SrMg2As2", "space_group": "P-3m1", "lattice_lengths_A": [4.402, 4.402, 7.389], "face": "(0001)", "cells_in_the_ending": 1, "outer_planes_before_relaxing": "Mg, As at 0.8 Å, Sr at 2.7 Å", "on_the_relaxed_bare_face": "each element's outermost atom lies at a depth of 0.0 Å for Mg, 0.6 Å for As and 2.6 Å for Sr", "hse06_gap_eV": 1.86, "r2scan_rvv10_gap_without_spin_orbit_coupling_eV": 1.7, "spin_orbit_coupling_included": true, "bare_ionisation_energy_eV": 4.18, "bare_electron_affinity_eV": 2.32}, "film": {"formula": "MgTe", "space_group": "P6_3mc", "lattice_lengths_A": [4.554, 4.554, 7.436], "face": "(10-10)", "cells_in_the_ending": 1, "outer_planes_before_relaxing": "MgTe, MgTe at 1.3 Å", "on_the_relaxed_bare_face": "each element's outermost atom lies at a depth of 0.0 Å for Te and 0.9 Å for Mg", "note": "The lattice lengths are the unstrained crystal's, and the bare levels the strained film's.", "hse06_gap_eV": 3.11, "r2scan_rvv10_gap_without_spin_orbit_coupling_eV": 3.15, "spin_orbit_coupling_included": true, "bare_ionisation_energy_eV": 6.26, "bare_electron_affinity_eV": 3.15}, "fit": "2 cells of MgTe(10-10) on 4 of SrMg₂As₂(0001), with [1-213] along [11-20], in 67.1 Å² and 100 atoms; the film is strained by +2.5% and −3.4% in the plane and +0.5% along its normal", "values": {"valence_offset_eV": -0.92, "conduction_offset_eV": 0.33, "work_of_separation_J_per_m2": 0.82, "shortest_distance_across_A": 2.66, "interface_dipole_eV": 1.16, "alignment": "straddling (type I), with the lower conduction edge in SrMg₂As₂ and the higher valence edge in SrMg₂As₂"}, "standard_errors": {}, "definitions": {"valence_offset_eV": "The film's valence edge less the substrate's.", "conduction_offset_eV": "The film's conduction edge less the substrate's.", "work_of_separation_J_per_m2": "The energy to part the interface into two relaxed slabs, with the film still strained.", "shortest_distance_across_A": "The shortest distance between an atom of the substrate and one of the film.", "interface_dipole_eV": "How far joining raises the film's levels against the substrate's, from where a common vacuum level puts them."}, "search": ["the learned potential PET-MAD, with D3's dispersion, relaxed 32 placings, and has a work of separation of 0.85 J/m² for this one", "SrMg₂As₂ ends, before relaxing and in one cell of its face, in Mg, As at 0.8 Å, Sr at 2.7 Å", "MgTe ends, before relaxing and in one cell of its face, in MgTe, MgTe at 1.3 Å"], "other_endings": [], "bonding": "shortest distance across 2.66 Å (Mg–As, the film's atom first); contacts within 1.17 times their covalent radii and 0.7 Å of both atoms' shortest: Mg–As 3.0 per nm² at 2.66 Å, Te–Mg 3.0 per nm² at 2.75 Å", "structure": {"cell_A": [[8.804, 0.0, 0.0], [-4.402, 7.624, 0.0], [0.0, 0.0, 53.76]], "symbols": "Mg As Sr As Mg Mg As Sr As Mg Mg As Sr As Mg Mg As Sr As Mg Mg As Sr As Mg Mg As Sr As Mg Mg As Sr As Mg Mg As Sr As Mg Mg As Sr As Mg Mg As Sr As Mg Mg As Sr As Mg Mg As Sr As Mg Mg Te Mg Te Mg Te Mg Te Mg Te Mg Te Mg Te Mg Te Mg Te Mg Te Mg Te Mg Te Mg Te Mg Te Mg Te Mg Te Mg Te Mg Te Mg Te Mg Te", "substrate_atoms": 60, "positions_from_the_learned_potential_A": [[2.2, 1.27, 6.99], [-0.0, 2.54, 7.58], [0.0, 0.0, 9.59], [2.2, 1.27, 11.51], [-0.0, 2.54, 12.32], [2.2, 1.27, 14.21], [-0.0, 2.54, 15.02], [0.0, 0.0, 16.96], [2.2, 1.27, 18.9], [-0.0, 2.54, 19.7], [2.2, 1.27, 21.6], [-0.02, 2.55, 22.41], [4.4, 7.62, 24.28], [2.19, 1.27, 26.06], [0.12, 2.47, 27.02], [-0.0, 5.09, 6.99], [-2.2, 6.36, 7.58], [-2.2, 3.82, 9.59], [-0.0, 5.08, 11.51], [-2.2, 6.35, 12.32], [-0.0, 5.08, 14.21], [-2.2, 6.35, 15.02], [-2.2, 3.81, 16.96], [-0.0, 5.08, 18.9], [-2.2, 6.35, 19.7], [-0.0, 5.08, 21.6], [-2.19, 6.34, 22.41], [6.6, 3.81, 24.37], [0.01, 5.07, 26.54], [-2.37, 6.45, 27.01], [6.6, 1.27, 6.99], [4.4, 2.54, 7.58], [4.4, 0.0, 9.59], [6.6, 1.27, 11.51], [4.4, 2.54, 12.32], [6.6, 1.27, 14.21], [4.4, 2.54, 15.02], [4.4, -0.0, 16.96], [6.6, 1.27, 18.9], [4.4, 2.54, 19.7], [6.6, 1.27, 21.6], [4.41, 2.53, 22.41], [4.4, 0.01, 24.36], [6.61, 1.26, 26.54], [4.23, 2.63, 27.01], [4.4, 5.09, 6.99], [2.2, 6.36, 7.58], [2.2, 3.82, 9.59], [4.4, 5.08, 11.51], [2.2, 6.35, 12.32], [4.4, 5.08, 14.21], [2.2, 6.35, 15.02], [2.2, 3.81, 16.96], [4.4, 5.08, 18.9], [2.2, 6.35, 19.7], [4.4, 5.08, 21.6], [2.19, 6.36, 22.41], [2.2, 3.81, 24.28], [4.39, 5.08, 26.06], [2.32, 6.28, 27.02], [3.84, 5.4, 45.87], [-0.53, 2.84, 46.77], [-0.08, 5.12, 45.3], [-2.58, 6.57, 45.14], [-3.42, 7.05, 42.5], [0.76, 4.63, 42.62], [1.02, 7.03, 41.22], [2.99, 0.81, 41.2], [4.32, 5.12, 38.59], [-0.31, 2.71, 38.62], [-0.08, 5.12, 37.26], [-2.51, 6.53, 37.23], [-3.38, 7.03, 34.63], [0.79, 4.62, 34.65], [1.06, 7.0, 33.22], [3.05, 0.77, 33.4], [4.34, 5.11, 30.86], [-0.24, 2.68, 30.53], [-0.1, 5.14, 29.2], [-2.43, 6.47, 29.75], [1.64, 1.59, 45.87], [1.67, 6.65, 46.77], [6.52, 1.31, 45.3], [4.02, 2.76, 45.14], [3.19, 3.24, 42.5], [7.37, 0.82, 42.62], [-1.18, 3.22, 41.22], [5.19, 4.62, 41.2], [2.12, 1.31, 38.59], [1.89, 6.53, 38.62], [6.52, 1.31, 37.26], [4.09, 2.71, 37.23], [3.22, 3.22, 34.63], [7.39, 0.81, 34.65], [-1.14, 3.19, 33.22], [5.25, 4.59, 33.4], [2.14, 1.29, 30.86], [1.96, 6.49, 30.53], [6.5, 1.32, 29.2], [4.18, 2.66, 29.75]], "relaxed_positions_A": [[2.2, 1.27, 6.99], [-0.0, 2.54, 7.58], [0.0, 0.0, 9.59], [2.2, 1.27, 11.51], [0.0, 2.54, 12.32], [2.2, 1.27, 14.21], [0.0, 2.54, 15.02], [0.0, 0.0, 16.96], [2.2, 1.27, 18.9], [0.0, 2.54, 19.7], [2.2, 1.27, 21.6], [-0.02, 2.55, 22.41], [4.4, 7.62, 24.3], [2.19, 1.28, 26.11], [0.12, 2.47, 27.06], [-0.0, 5.09, 6.99], [-2.2, 6.36, 7.58], [-2.2, 3.82, 9.59], [0.0, 5.08, 11.51], [-2.2, 6.35, 12.32], [0.0, 5.08, 14.21], [-2.2, 6.35, 15.02], [-2.2, 3.81, 16.96], [0.0, 5.08, 18.9], [-2.2, 6.35, 19.7], [0.0, 5.08, 21.6], [-2.19, 6.35, 22.41], [6.6, 3.81, 24.38], [0.01, 5.07, 26.53], [-2.36, 6.45, 27.03], [6.6, 1.27, 6.99], [4.4, 2.54, 7.58], [4.4, 0.0, 9.59], [6.6, 1.27, 11.51], [4.4, 2.54, 12.32], [6.6, 1.27, 14.21], [4.4, 2.54, 15.02], [4.4, 0.0, 16.96], [6.6, 1.27, 18.9], [4.4, 2.54, 19.7], [6.6, 1.27, 21.6], [4.41, 2.53, 22.41], [4.4, 0.0, 24.38], [6.61, 1.26, 26.53], [4.24, 2.63, 27.03], [4.4, 5.09, 6.99], [2.2, 6.36, 7.58], [2.2, 3.82, 9.59], [4.4, 5.08, 11.51], [2.2, 6.35, 12.32], [4.4, 5.08, 14.21], [2.2, 6.35, 15.02], [2.2, 3.81, 16.96], [4.4, 5.08, 18.9], [2.2, 6.35, 19.7], [4.4, 5.08, 21.6], [2.19, 6.36, 22.41], [2.2, 3.81, 24.3], [4.39, 5.09, 26.11], [2.32, 6.28, 27.06], [3.83, 5.41, 45.89], [-0.54, 2.84, 46.78], [-0.09, 5.13, 45.31], [-2.59, 6.57, 45.16], [-3.43, 7.05, 42.52], [0.76, 4.64, 42.64], [1.01, 7.03, 41.24], [2.98, 0.81, 41.22], [4.31, 5.13, 38.61], [-0.32, 2.72, 38.64], [-0.09, 5.13, 37.28], [-2.52, 6.53, 37.25], [-3.39, 7.03, 34.65], [0.78, 4.63, 34.67], [1.06, 7.0, 33.22], [3.04, 0.78, 33.42], [4.35, 5.11, 30.87], [-0.24, 2.68, 30.52], [-0.1, 5.14, 29.18], [-2.41, 6.47, 29.77], [1.63, 1.6, 45.89], [1.66, 6.65, 46.78], [6.51, 1.31, 45.31], [4.01, 2.76, 45.16], [3.18, 3.24, 42.52], [7.36, 0.83, 42.64], [-1.19, 3.22, 41.24], [5.18, 4.62, 41.22], [2.11, 1.32, 38.61], [1.88, 6.53, 38.64], [6.52, 1.32, 37.28], [4.08, 2.72, 37.25], [3.21, 3.22, 34.65], [7.38, 0.81, 34.67], [-1.14, 3.19, 33.22], [5.24, 4.59, 33.42], [2.15, 1.29, 30.87], [1.96, 6.49, 30.52], [6.5, 1.32, 29.18], [4.19, 2.66, 29.77]], "largest_force_eV_per_A": 0.017}, "run_times": ["structure search with the learned potential PET-MAD and D3 (100 atoms): 115 s on 16 vCPUs (AMD EPYC).", "r²SCAN+rVV10 potentials and edges of a bulk crystal in our DFT code, 2 runs (4 to 5 atoms): 5 to 13 s each on 16 vCPUs (AMD EPYC).", "HSE06 band edges of a bulk crystal in our DFT code, 2 runs (4 to 5 atoms): 11 to 12 s each on 16 vCPUs (AMD EPYC).", "r²SCAN+rVV10 relaxation of a slab in our DFT code, 3 runs (40 to 100 atoms): 21 to 189 s each on 16 vCPUs (AMD EPYC).", "r²SCAN+rVV10 single point of a slab in our DFT code, 3 runs (40 to 100 atoms): 61 to 168 s each on 16 vCPUs (AMD EPYC, Intel Xeon)."]}